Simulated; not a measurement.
{"series": "Paramagnetic pairs with Sr on a site of Hf in polar orthorhombic HfO₂, at the charge +1", "what_changes": "its partner (a small v is a vacancy)", "about": "These values are gathered from the members' own records, and the series may have further members that aren't given here. A pair of members is compared in the methods that have both. The methods disagree on it if two put it in opposite orders, each by more than any stated margin, and it's otherwise too close to tell if one is within that margin. Signs are counted likewise. A percentage is null where the mean size is within the margin. Agreement between methods doesn't show that they're right.", "quantities": [{"quantity": "the principal hyperfine coupling of ¹⁷⁷Hf, for the shell and along the axis where it's largest in HSE06, in MHz", "methods_and_checks": ["These are calculated by DFT in VASP, in HSE06, a dielectric-dependent PBE0, r²SCAN and PBEsol, all at HSE06's static structure, with no spin–orbit coupling. Even in the hybrids, a small isotropic part can be off by tens of per cent or more for that reason, as each record's tests on radicals show. Each cell has one k-point. For the same spin density a coupling goes as 1/S. Against measured couplings, HSE06's median error in size was 7% for nuclei other than transition-metal guests' own, which passed our check, and 39% for those, which missed it: d³ and d⁵ ions were too small, and the d⁷ and d⁸ ions of Co, Ni and Cu too large."], "members": [{"member": "C_O, S = 1/2", "note": "on site 1 of O's 2 kinds (3 Hf at a mean 2.10 Å in the crystal); its own record has a further note", "HSE06": 114.0, "DD-PBE0": 114.0, "r²SCAN": 109.0, "PBEsol": 107.0}, {"member": "v_O, S = 1/2", "note": "on site 1 of O's 2 kinds (3 Hf at a mean 2.10 Å in the crystal); its own record has a further note; never the lowest charge", "HSE06": -23.5, "DD-PBE0": -22.4, "r²SCAN": -21.6, "PBEsol": -17.7}], "agreement": {"margin": 1.0, "all methods": {"on_each_member's_sign": {"agree": 2, "disagree": 0}, "on_each_pair's_order": {"agree": 1, "disagree": 0}}, "DD-PBE0 against HSE06": {"on_each_member's_sign": {"agree": 2, "disagree": 0}, "on_each_pair's_order": {"agree": 1, "disagree": 0}, "mean_difference": 0.55, "mean_absolute_difference_as_percent_of_the_mean_size": 0.8, "mean_absolute_difference_in_changes_between_members_as_percent_of_their_mean_size": 0.8}, "r²SCAN against HSE06": {"on_each_member's_sign": {"agree": 2, "disagree": 0}, "on_each_pair's_order": {"agree": 1, "disagree": 0}, "mean_difference": -1.55, "mean_absolute_difference_as_percent_of_the_mean_size": 5.0, "mean_absolute_difference_in_changes_between_members_as_percent_of_their_mean_size": 5.0}, "PBEsol against HSE06": {"on_each_member's_sign": {"agree": 2, "disagree": 0}, "on_each_pair's_order": {"agree": 1, "disagree": 0}, "mean_difference": -0.6, "mean_absolute_difference_as_percent_of_the_mean_size": 9.3, "mean_absolute_difference_in_changes_between_members_as_percent_of_their_mean_size": 9.3}}}, {"quantity": "the principal hyperfine coupling of ¹⁷O, for the shell and along the axis where it's largest in HSE06, in MHz", "methods_and_checks": ["These are calculated by DFT in VASP, in HSE06, a dielectric-dependent PBE0, r²SCAN and PBEsol, all at HSE06's static structure, with no spin–orbit coupling. Even in the hybrids, a small isotropic part can be off by tens of per cent or more for that reason, as each record's tests on radicals show. Each cell has one k-point. For the same spin density a coupling goes as 1/S. Against measured couplings, HSE06's median error in size was 7% for nuclei other than transition-metal guests' own, which passed our check, and 39% for those, which missed it: d³ and d⁵ ions were too small, and the d⁷ and d⁸ ions of Co, Ni and Cu too large."], "members": [{"member": "C_O, S = 1/2", "note": "on site 1 of O's 2 kinds (3 Hf at a mean 2.10 Å in the crystal); its own record has a further note", "HSE06": -51.0, "DD-PBE0": -50.0, "r²SCAN": -58.6, "PBEsol": -42.3}, {"member": "v_O, S = 1/2", "note": "on site 1 of O's 2 kinds (3 Hf at a mean 2.10 Å in the crystal); its own record has a further note; never the lowest charge", "HSE06": -216.0, "DD-PBE0": -210.0, "r²SCAN": -230.0, "PBEsol": -167.0}], "agreement": {"margin": 1.0, "all methods": {"on_each_member's_sign": {"agree": 2, "disagree": 0}, "on_each_pair's_order": {"agree": 1, "disagree": 0}}, "DD-PBE0 against HSE06": {"on_each_member's_sign": {"agree": 2, "disagree": 0}, "on_each_pair's_order": {"agree": 1, "disagree": 0}, "mean_difference": 3.5, "mean_absolute_difference_as_percent_of_the_mean_size": 2.6, "mean_absolute_difference_in_changes_between_members_as_percent_of_their_mean_size": 3.0}, "r²SCAN against HSE06": {"on_each_member's_sign": {"agree": 2, "disagree": 0}, "on_each_pair's_order": {"agree": 1, "disagree": 0}, "mean_difference": -10.8, "mean_absolute_difference_as_percent_of_the_mean_size": 8.1, "mean_absolute_difference_in_changes_between_members_as_percent_of_their_mean_size": 3.9}, "PBEsol against HSE06": {"on_each_member's_sign": {"agree": 2, "disagree": 0}, "on_each_pair's_order": {"agree": 1, "disagree": 0}, "mean_difference": 28.9, "mean_absolute_difference_as_percent_of_the_mean_size": 21.6, "mean_absolute_difference_in_changes_between_members_as_percent_of_their_mean_size": 24.4}}}]}